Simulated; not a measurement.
{"property": "structure and energy of a dislocation's core", "host": "ZnS", "host_structure": "zinc-blende", "dislocation": "Lomer edge dislocation", "burgers_vector": "1/2⟨110⟩, 3.81 Å long", "line": "⟨110⟩", "glide_plane": "{001}", "form": "another bonding, which relaxed from the start '6/8 ring' (rings as seen along the line)", "series": "The Lomer edge dislocation by host and by form, and the dislocations of ZnS.", "cell": "A periodic cell of 280 atoms, 7.6 Å long along the line, has two straight dislocations of opposite sign. Each lies 14 Å from the nearest other, and the cell was strained to cancel its mean stress, except along the line. The two cores are chemically unlike, and can carry opposite charges, which shifts each one's electrostatic potential.", "method": "Plane-wave PAW DFT, at 0 K, with no vibrations or spin–orbit coupling. Every run has a cutoff of 330 eV (the middle of its fade, and below the program's default for many elements) and Gaussian smearing of 0.01 eV. r²SCAN relaxed the structures, at its own lattice. The values in HSE06 and a dielectric-dependent r²SCAN hybrid (18.4% exact exchange, which is 1/ε∞ in r²SCAN) are single points on those. Each supercell's energy follows the DFT code's search for lower electronic states, magnetic ones included. Forces are under 0.005 eV/Å on a 1×1×2 k-mesh that is shifted by a quarter step. The final energies and bands are on Γ-centred meshes, of 1×1×6 in r²SCAN, and 1×1×4 in HSE06 and the dielectric-dependent r²SCAN hybrid.", "search": "Classical potentials, fitted to other crystals of this sort or to this one, relaxed 2848 starts from elasticity, some after heating. DFT relaxed 3 of their low or well-known forms. The learned potential PET-MAD then relaxed 320 random leaps from the lowest, and DFT relaxed 3 of its other forms. Only neutral, stoichiometric cells of this period were tried.", "definition": "Energies are for each Å of one dislocation, as the mean of the two. The excess is over the same atoms in the perfect crystal, and depends on this cell. The core's energy is that less the array's anisotropic elastic energy, such that a lone dipole of width d along x has 2 E_core + 2 K ln(d/b). So it depends on the choice of b as the core's radius. The excess volume is the cell's over the crystal's for the same atoms, at the crystal's length along the line. It includes the change that would cancel the relaxation's leftover stress, by linear elasticity. Forms are compared by the core's energy, with r²SCAN's elastic energies in every method.", "known_errors": "This kind of calculation missed its check against measurements. Only 4 of 11 HSE06 level depths were within a factor of 1.5 (median error 61%), and those of partials in CdTe, ZnSe and GaN, which charge each other in these cells, were 680–850% too deep. r²SCAN matched 9 of 11 imaged forms, no better than guessing, missing AlN's edge and GaN's mixed core. Two spacings in CdTe were 1% and 11% too wide. Energies and bond lengths are unchecked. For the lowest forms of 12 partials and Lomer dislocations, a cell with 1.8 times the atoms changed the core's energy by 0.005 eV/Å (2%) on average, and the array's HSE06 gap by 0.05 eV (5%). Split and metallic cores can change several times as much. In 19 random cases, twice as many leaps from another seed found a lower form twice, by up to 0.015 eV/Å (4%), and once missed the first search's, by 0.07 eV/Å (12%). In 58 tests of r²SCAN, PBEsol and RPBE on small cells, these settings gave forces within 0.5% of those at 600 eV with the default cores.", "doubts": ["Some of these results are doubtful; see the notes after them."], "excess_energy_eV_per_ang": {"r²SCAN": 1.261, "HSE06": 1.267, "dielectric-dependent r²SCAN hybrid": 1.32}, "in_r²SCAN": {"core_energy_eV_per_ang": 0.681, "elastic_energy_eV_per_ang": 0.58, "prefactor_K_eV_per_ang": 0.406, "excess_volume_ang3_per_ang": 3.2, "crystal": {"lattice_ang": {"a": 5.39}, "stiffness_GPa": {"C11": 107, "C12": 64, "C44": 50}}}, "forms": {"energy_over_r²SCAN's_lowest_form_eV_per_ang": {"another bonding, which relaxed from the start '5/7 ring' (rings as seen along the line)": {"r²SCAN": 0.0, "HSE06": 0.0, "dielectric-dependent r²SCAN hybrid": 0.0}}, "caution": "Some of these results are doubtful; see the notes after them.", "notes_on_the_results": {"caution": ["The forms' two cores ended from 19 to 24 Å apart along x. The elastic term makes up for that only roughly: one 60° core of Si differed by 0.06 eV/Å (18%) between 17 and 21 Å."]}}, "Kohn_Sham_levels": {"about": "In eV above the perfect crystal's valence edge, as the potential at the atoms farthest from the cores places it, and at the mesh's k-points. They include the shifts from the array's strain. Where has_gap is false, bands overlap or are partly filled. bands has up to four filled and four empty ones that reach into the gap (in a magnetic cell each is one spin's), each as its lowest and highest level, its filling, and at its end nearest mid-gap its shares within 2.3 bonds of the Zn core and the S core (where an even spread gives 0.12).", "r²SCAN": {"crystal's_gap": 2.71, "highest_filled_level": 0.32, "lowest_empty_level": 0.58, "has_gap": true, "sum_of_the_moments'_sizes_muB": 1.62}, "HSE06": {"crystal's_gap": 3.38, "highest_filled_level": 0.49, "lowest_empty_level": 1.04, "has_gap": true, "sum_of_the_moments'_sizes_muB": 1.79, "bands": [[0.04, 0.34, 1.0, 0.36, 0.1], [0.05, 0.34, 1.0, 0.36, 0.1], [0.45, 0.48, 1.0, 0.77, 0.04], [0.46, 0.49, 1.0, 0.76, 0.05], [1.04, 1.05, 0.0, 0.01, 0.92], [1.06, 1.08, 0.0, 0.01, 0.92], [3.03, 3.06, 0.0, 0.47, 0.06], [3.03, 3.06, 0.0, 0.47, 0.06]]}, "dielectric-dependent r²SCAN hybrid": {"crystal's_gap": 3.95, "highest_filled_level": 0.49, "lowest_empty_level": 1.46, "has_gap": true, "sum_of_the_moments'_sizes_muB": 1.78}}, "structure_in_r²SCAN": {"about": "z is along the line, and y normal to {001}. The atoms nearest to a core are given as element, x, y and z in Å from its middle, and Löwdin charge in e (less the cell's mean). Atoms count as bonded within 1.2 times the crystal's bond, and like ones that share no unlike neighbour within 1.22 times their covalent radii's sum and 1.4 bonds (1.5 if both lack a neighbour). A core is named after the element of most of its oddly bonded atoms.", "cell_ang": [[19.71, -19.03, -1.98], [18.4, 19.03, 1.77], [0.0, 0.0, 7.62]], "Zn core": {"period_ang": 7.62, "in_7.62_ang_of_line": {"rings_of_3_4_5_or_7_atoms": {"3": 1, "5": 4, "7": 3}, "atoms_without_their_four_usual_neighbours": {"S bonded to 3 Zn": 2, "Zn bonded to 2 S and 2 Zn": 2, "Zn bonded to 3 S": 1, "Zn bonded to 3 S and 2 Zn": 1}}, "shortest_and_longest_bonds_ang": {"Zn–S": [2.22, 2.56], "Zn–Zn": [2.46, 2.75]}, "least_and_greatest_bond_angle_deg": [53, 158], "least_and_greatest_Voronoi_volume_percent_over_the_crystal's": [-6.9, 33.4], "electron's_potential_energy_around_it_over_the_far_atoms'_eV": -0.0, "atoms": ["Zn 1.82 -0.17 0.03 0.95", "S -1.70 0.96 3.90 -1.20", "S -1.89 0.96 0.10 -1.23", "Zn 0.83 2.08 1.27 0.92", "Zn 0.87 2.08 6.43 0.91", "Zn 2.24 -0.96 3.85 1.15", "S 1.59 -1.88 1.86 -1.17", "S 1.59 -1.88 5.84 -1.17", "Zn -3.11 -0.77 3.89 1.18", "Zn -2.46 2.08 5.78 1.20", "Zn -2.47 2.08 2.03 1.20", "Zn -3.21 -0.82 0.08 1.19", "Zn -0.54 -3.28 1.97 1.18", "Zn -0.54 -3.29 5.78 1.18", "S -2.69 -2.14 5.79 -1.18", "S -2.69 -2.14 1.99 -1.18", "S -0.73 3.61 1.95 -1.22", "S -0.73 3.62 5.84 -1.22", "S 4.04 0.53 3.84 -1.20", "S 4.13 0.53 0.03 -1.22", "S 2.68 3.33 1.95 -1.21", "S 2.69 3.34 5.75 -1.21"]}, "S core": {"period_ang": 3.81, "in_7.62_ang_of_line": {"rings_of_3_4_5_or_7_atoms": {"4": 2}, "atoms_without_their_four_usual_neighbours": {"S bonded to 3 Zn": 4}}, "shortest_and_longest_bonds_ang": {"Zn–S": [2.27, 2.53]}, "least_and_greatest_bond_angle_deg": [80, 149], "least_and_greatest_Voronoi_volume_percent_over_the_crystal's": [-9.5, 17.8], "electron's_potential_energy_around_it_over_the_far_atoms'_eV": 0.06, "atoms": ["Zn 0.79 0.20 1.55 1.21", "Zn 0.80 0.20 5.36 1.20", "S -1.27 -0.30 4.30 -0.96", "S -1.27 -0.32 0.48 -0.97", "S 1.70 -0.86 7.25 -1.16", "S 1.70 -0.86 3.44 -1.16", "Zn -0.04 -2.29 3.79 1.19", "Zn -0.05 -2.29 7.60 1.19", "S 2.12 2.10 1.72 -1.17", "S 2.12 2.10 5.53 -1.17", "S -2.65 2.14 5.62 -1.04", "S -2.65 2.15 1.82 -1.06", "S 0.13 -3.55 5.68 -1.19", "S 0.13 -3.56 1.87 -1.19", "Zn -3.11 -1.79 4.04 1.19", "Zn -3.12 -1.79 0.23 1.20", "Zn 1.76 3.47 7.45 1.19", "Zn 1.76 3.47 3.64 1.19", "Zn 3.56 -2.21 7.42 1.21", "Zn 3.58 -2.20 3.61 1.21", "Zn -2.43 3.44 7.54 1.19", "Zn -2.43 3.45 3.72 1.19", "Zn 4.31 0.84 1.78 1.18", "Zn 4.31 0.84 5.58 1.18"]}}, "notes_on_the_results": {"doubts": ["So whatever happens over about 5 Å from a core may owe more to the cell than to a lone dislocation."]}, "run_times": ["r²SCAN relaxations of a clean dipole's atoms and cell, in the DFT code, 5 runs (280 atoms): 1,077 to 3,586 s each on 16 vCPUs (AMD EPYC).", "r²SCAN single point of a clean dipole, with a search for lower electronic states, in the DFT code (280 atoms): 50 s on one H200.", "HSE06 single point of a clean dipole, with a search for lower electronic states, in the DFT code (280 atoms): 56 s on one H100.", "dielectric-dependent r²SCAN hybrid single point of a clean dipole, with a search for lower electronic states, in the DFT code (280 atoms): 77 s on one H200.", "a search for other forms of the cores, with the learned potential PET-MAD, 2 runs (280 atoms): 579 to 864 s each on 16 vCPUs (AMD EPYC).", "r²SCAN single point of the perfect supercell, with a search for lower electronic states, in the DFT code (280 atoms): 18 s on one H200.", "HSE06 single point of the perfect supercell, with a search for lower electronic states, in the DFT code (280 atoms): 32 s on one H200.", "dielectric-dependent r²SCAN hybrid single point of the perfect supercell, with a search for lower electronic states, in the DFT code (280 atoms): 43 s on one H200."]}